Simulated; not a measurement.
{"formula": "ThAg2P2", "space_group": "P-3m1", "property": "effective masses", "method": {"name": "r²SCAN without spin–orbit coupling or phonons, as the bare bands' conductivity masses, averaged over each edge's carriers at 300 K", "program": "The DFT code and BoltzTraP2 26.3.1", "known_error": "We have no test on the bands of thorium, whose masses depend strongly on the functional."}, "notes": ["A carrier's mass is the harmonic mean over directions.", "The distance to the next band is the least at one k-point, among the states within 0.1 eV of the edge.", "Spin–orbit coupling splits a degenerate valence top, and can make the holes' density-of-states mass lighter.", "In reality an actinide's 5f bands are much changed by spin–orbit coupling and by correlation, which are left out, so the figures for any edge that is made of them are only a rough guide.", "Coordinates of k are in the reciprocal axes of the conventional cell.", "The remaining notes are on the crystal's structure and ground state.", "The gap in r²SCAN is typically 20 to 30% too narrow, by our tests."], "caution": "Some of these results are doubtful; see the notes after them.", "values": {"electron_mass_mₑ": 0.76, "electron_masses_by_direction_mₑ": {"in the ab plane": 1.0, "along c": 0.51}, "electron_density_of_states_mass_mₑ": 4.2, "effective_density_of_conduction_states_at_300_K_per_cm3": 2.2e+20, "conduction_bottom_at": "near k = (0.34, 0, 0.43)", "distance_to_the_next_conduction_band_eV": 0.62, "hole_mass_mₑ": 0.53, "hole_masses_by_direction_mₑ": {"in the ab plane": 0.42, "along c": 1.0}, "hole_density_of_states_mass_mₑ": 1.1, "effective_density_of_valence_states_at_300_K_per_cm3": 3e+19, "valence_top_at": "Γ", "distance_to_the_next_valence_band_eV": 0.0}, "structure": {"cell": {"a": 4.244, "c": 6.756}, "sites": [["Th", "1a", 0, 0, 0], ["Ag", "2d", "1/3", "2/3", 0.3703], ["P", "2d", "1/3", "2/3", 0.7664]], "relaxed_in": "r²SCAN", "starting_structure": "a guess, made by putting other elements into another crystal's structure, and relaxing or resizing it with learned potentials"}, "ground_state": {"method": "r²SCAN", "program": "dft", "energy_above_hull_meV_per_atom": 2, "magnetic_order": "none"}, "notes_on_the_results": {"notes": ["Two bands meet at the valence top, to within 5 meV.", "HSE06 puts the conduction bottom at L, so the electrons' masses may differ from these."]}, "run_times": {"this_property": ["r²SCAN single point with band energies, 6 runs (5 atoms, 108 k-points): from 4 s (bands at 1 k-point) to 20 s (bands at 320 k-points) on 4 vCPUs (Intel Xeon), summing to 71 s.", "BoltzTraP2, band interpolation and Boltzmann transport (5 atoms, 3 bands, 562 irreducible k-points): 11 s on 4 vCPUs (AMD EPYC).", "Together these used 5.5 vCPU-minutes."]}}